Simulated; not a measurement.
{"formula": "CsK2At3", "space_group": "P-3m1", "property": "Bader charges", "method": {"name": "r²SCAN+rVV10, with Bader's analysis of the density", "program": "our DFT code", "known_error": "In our tests on over 100 crystals, our DFT code's and VASP's mean charges of an element differed by 0.01 e in the median, and by about 0.3 e at most, in perchlorates, where our DFT code's match a calculation with all the electrons."}, "notes": ["A Bader charge is not an oxidation state: in a salt it's usually smaller, and in an alloy it also counts how the atoms share the space.", "Our own script averages the atoms' charges, and gives any maximum of the density on a bond between two like atoms of a non-metal or metalloid to those atoms.", "The values leave out spin–orbit coupling.", "The remaining notes are on the crystal's structure and ground state.", "Nearly all the compounds of At from which the hull is built are copies of like elements' compounds, so a missing competing phase is likelier than usual.", "Spin–orbit coupling, left out unless a result names it, is strong in At. In our r²SCAN tests it raised four astatides' formation energies by 0.2 eV per At atom, lowered KAtF₄'s by as much, and narrowed the astatides' gaps by up to 0.9 eV.", "The gap in r²SCAN+rVV10 is typically 20 to 30% too narrow, by our tests.", "With spin–orbit coupling a gap in r²SCAN+rVV10 is usually too narrow, so it needn't be nearer the real one than the gap without."], "values": {"mean_charges_e": {"Cs": 0.79, "K": 0.82, "At": -0.81}, "mean_basin_volumes_Å3": {"Cs": 42.4, "K": 23.8, "At": 69.8}}, "structure": {"cell": {"a": 5.202, "c": 12.928}, "sites": [["Cs", "1a", 0, 0, 0], ["K", "2d", "1/3", "2/3", 0.3446], ["At", "1b", 0, 0, 0.5], ["At", "2d", "1/3", "2/3", 0.8102]], "relaxed_in": "r²SCAN+rVV10", "starting_structure": "a guess, made by putting other elements into another crystal's structure, with its cell estimated from like compounds, by learned potentials and a fit to DFT's volumes"}, "ground_state": {"method": "r²SCAN+rVV10", "program": "our DFT code", "energy_above_hull_meV_per_atom": 19, "magnetic_order": "none"}, "run_times": {"this_property": ["Our DFT code, r²SCAN+rVV10 single point with Bader charges (6 atoms, 144 k-points): 30 s on 4 vCPUs (Intel Xeon)."]}}